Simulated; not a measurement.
{"material": "Fm-3m Rh(110) on F-43m InSb(110)", "family": "metals on semiconductors and insulators", "design": {"substrate": "InSb", "film": "Rh", "fit": 1}, "method": "One abrupt interface between two stoichiometric slabs in vacuum, at 0 K, with the film strained to the substrate. Indices are on the axes of each space group's standard setting. Each crystal was relaxed beforehand in r²SCAN+rVV10 in VASP. The learned potential PET-MAD ranked its faces and endings, and with D3 chose the arrangement, and but for magnetic metals and some other magnets set the film's thinning and inner displacements and each slab's far face, which DFT holds as they are. r²SCAN+rVV10 in our DFT code (PAW, 480 eV, dipole correction) relaxed up to 6 Å on each side of the interface, and the same atoms of each slab alone, for up to three pairs of endings. The values are those of the pair with the highest work of separation less the cost of its two cuts, which is the potential's less what the bare slabs gain in DFT. Band edges are those of the unstrained bulk crystals in HSE06, plus any spin–orbit shift from r²SCAN in VASP, lined up by the atoms' potentials in each slab's middle, and followed to the interface along any field there.", "check_against_measurements": {"summary": "The barriers were compared with published measurements on 249 pairs, whatever face was measured and with a pair's two barriers related by its measured gap, and were 0.45 eV off for electrons and 0.53 for holes (root mean square), with the largest misses on wide gaps. Their differences between two substrates under one metal beat predicting none, though for electrons only narrowly without the gaps of over 5 eV, but those between two metals on one substrate didn't: they were 0.44 eV off against 0.38, though 70% of those measured at 0.2 eV or more had the right sign. The works were compared with those of 62 pairs, mostly from liquid drops on ceramics or glass and then raised by 28% (the median by which the solid metals' calculated surface energies exceed their liquids' measured surface tensions), and were 0.76 J/m² too high on average, most of all on nitrides, SiC and diamond, and their differences were worse than predicting none (1.04 against 0.54 J/m²). The dipole is unchecked. Where two metals' barriers were calculated to differ by 0.65 eV or more, the measured difference was typically a third of that, so a ranking of metals is the calculation's, and may not hold in real contacts. The 25 electron barriers that were calculated at 0.6 eV or less, with 1.5 eV or more for holes, were 0.5 eV too low on average. About a fifth of the library was added after this comparison: most of its magnets, ordered alloys and semimetals, every crystal of over 24 atoms, and those with Pr, Nd or a noble gas. Eleven electron barriers with those metals, seven of them Cr's, were then 0.77 eV off, or 0.43 without Cr on BN, which was 2.2 eV too low. Three more were stopped unfinished.", "properties": {"electron barrier": {"bar": "missed, with an error in a change of substrate of 0.63 eV, against a bar of 0.40 and 1.31 for predicting no change", "least_change_taken_as_resolved": "0.65 eV"}, "hole barrier": {"bar": "missed, with an error in a change of substrate of 0.80 eV, against a bar of 0.40 and 1.71 for predicting no change", "least_change_taken_as_resolved": "0.8 eV"}}, "failed": {"a barrier's change between two metals on one substrate": "an error of 0.44 eV, against a bar of 0.40 and 0.38 for predicting no change", "work of separation": "an error in a change of 1.04 J/m², against a bar of 0.45 and 0.54 for predicting no change"}}, "known_limit": "Against measurements of liquid metals on crystals with a gap, this method's works of separation did worse than predicting no change. They are those of ideal, clean faces, and can be many times the measured ones, above all on diamond, SiC and nitrides. Our DFT code often warns that a k-mesh, which is shifted off Γ, lacks the crystal's symmetry. For 107 bulk crystals with that warning, the HSE06 gaps were within 0.1 eV of VASP's. Its effect on the slabs is untested.", "warnings": ["Nothing tests how far the two crystals would react in time, or whether this interface could be grown. Other faces, endings or oxygen contents can give very different values."], "caution": "Some of these results are doubtful; see the notes after them.", "substrate": {"formula": "InSb", "space_group": "F-43m", "lattice_lengths_A": [6.528, 6.528, 6.528], "face": "(110)", "cells_in_the_ending": 1, "outer_planes_before_relaxing": "InSb, InSb at 2.3 Å", "on_the_relaxed_bare_face": "each element's outermost atom lies at a depth of 0.0 Å for Sb and 0.8 Å for In", "hse06_gap_eV": 0.09, "r2scan_rvv10_gap_without_spin_orbit_coupling_eV": 0.09, "spin_orbit_coupling_included": true, "bare_ionisation_energy_eV": 4.59, "bare_electron_affinity_eV": 4.5}, "film": {"formula": "Rh", "space_group": "Fm-3m", "lattice_lengths_A": [3.795, 3.795, 3.795], "face": "(110)", "cells_in_the_ending": 1, "outer_planes_before_relaxing": "Rh, Rh at 1.3 Å, Rh at 2.7 Å", "note": "The lattice lengths are the unstrained crystal's, and the bare levels the strained film's.", "bare_work_function_eV": 4.56}, "fit": "3 cells of Rh(110) on 1 of InSb(110), with [1-1-2] along [1-10], in 30.1 Å² and 47 atoms; the film is strained by −0.7% and −0.7% in the plane and +0.7% along its normal", "values": {"electron_barrier_eV": -0.14, "hole_barrier_eV": 0.23, "work_of_separation_J_per_m2": 3.09, "shortest_distance_across_A": 2.62, "interface_dipole_eV": 0.2}, "standard_errors": {"electron_barrier_eV": 0.2, "hole_barrier_eV": 0.2, "interface_dipole_eV": 0.2}, "definitions": {"electron_barrier_eV": "The substrate's conduction edge less the Fermi level.", "hole_barrier_eV": "The Fermi level less the substrate's valence edge.", "work_of_separation_J_per_m2": "The energy to part the interface into two relaxed slabs, with the film still strained.", "shortest_distance_across_A": "The shortest distance between an atom of the substrate and one of the film.", "interface_dipole_eV": "How far joining raises the film's levels against the substrate's, from where a common vacuum level puts them.", "standard_errors": "Rough allowances for tied endings, a field in a slab, charge in r²SCAN's bands or a semimetal's gap on the k-mesh. They aren't statistical, and leave out the method's own error."}, "search": ["the learned potential PET-MAD, with D3's dispersion, relaxed 32 placings, and has a work of separation of 2.94 J/m² for this one", "InSb ends, before relaxing and in one cell of its face, in InSb, InSb at 2.3 Å"], "other_endings": [], "bonding": "shortest distance across 2.62 Å (Rh–Sb, the film's atom first); contacts within 1.17 times their covalent radii and 0.7 Å of both atoms' shortest: Rh–Sb 16.6 per nm² at 2.62–2.83 Å, Rh–In 16.6 per nm² at 2.67–2.86 Å", "structure": {"cell_A": [[4.616, 0.0, 0.0], [0.0, 6.528, 0.0], [0.0, 0.0, 48.0]], "symbols": "In Sb In Sb In Sb In Sb In Sb In Sb In Sb In Sb In Sb In Sb Rh Rh Rh Rh Rh Rh Rh Rh Rh Rh Rh Rh Rh Rh Rh Rh Rh Rh Rh Rh Rh Rh Rh Rh Rh Rh Rh", "substrate_atoms": 20, "positions_from_the_learned_potential_A": [[2.3, 3.73, 8.13], [0.0, 5.1, 7.31], [0.01, 6.47, 9.81], [2.31, 1.58, 9.91], [2.31, 3.26, 12.18], [0.0, 4.9, 12.18], [0.0, 0.0, 14.49], [2.31, 1.63, 14.49], [2.31, 3.26, 16.8], [0.0, 4.9, 16.8], [0.0, 0.0, 19.11], [2.31, 1.63, 19.11], [2.31, 3.26, 21.41], [0.0, 4.9, 21.41], [0.0, 0.0, 23.72], [2.31, 1.63, 23.72], [2.28, 3.29, 25.99], [4.6, 4.91, 26.02], [0.26, 6.04, 28.58], [2.12, 2.12, 28.63], [2.76, 6.3, 40.69], [0.45, 6.3, 39.47], [4.3, 1.95, 38.11], [0.45, 6.3, 36.73], [2.76, 6.3, 35.44], [0.44, 6.31, 34.09], [2.74, 6.29, 32.72], [0.4, 6.29, 31.44], [2.65, 6.35, 30.01], [4.3, 1.95, 40.69], [1.99, 1.95, 39.47], [1.22, 4.12, 38.11], [1.99, 1.95, 36.73], [4.3, 1.95, 35.44], [1.99, 1.94, 34.1], [4.31, 1.96, 32.73], [2.02, 1.95, 31.47], [4.36, 1.92, 29.98], [1.22, 4.12, 40.69], [3.53, 4.12, 39.47], [2.76, 6.3, 38.11], [3.53, 4.12, 36.73], [1.22, 4.12, 35.44], [3.53, 4.12, 34.09], [1.22, 4.12, 32.75], [3.54, 4.13, 31.36], [1.26, 4.1, 30.13]], "relaxed_positions_A": [[2.3, 3.73, 8.13], [0.0, 5.1, 7.31], [0.01, 6.47, 9.81], [2.31, 1.58, 9.91], [2.31, 3.26, 12.18], [0.0, 4.9, 12.18], [0.0, 0.0, 14.49], [2.31, 1.63, 14.49], [2.31, 3.26, 16.8], [0.0, 4.9, 16.8], [0.0, 0.0, 19.11], [2.31, 1.63, 19.11], [2.31, 3.26, 21.41], [0.0, 4.9, 21.41], [0.0, 0.0, 23.72], [2.31, 1.63, 23.72], [2.28, 3.28, 26.0], [4.59, 4.92, 26.02], [0.27, 6.05, 28.59], [2.12, 2.13, 28.65], [2.76, 6.29, 40.7], [0.45, 6.29, 39.49], [4.3, 1.94, 38.13], [0.45, 6.29, 36.75], [2.76, 6.29, 35.45], [0.44, 6.3, 34.11], [2.74, 6.29, 32.75], [0.41, 6.29, 31.43], [2.67, 6.34, 30.04], [4.3, 1.94, 40.7], [1.99, 1.94, 39.49], [1.22, 4.12, 38.13], [1.99, 1.94, 36.75], [4.3, 1.94, 35.45], [2.0, 1.94, 34.12], [4.31, 1.95, 32.76], [2.02, 1.95, 31.47], [4.36, 1.92, 29.99], [1.22, 4.11, 40.7], [3.53, 4.12, 39.49], [2.76, 6.29, 38.13], [3.53, 4.12, 36.75], [1.22, 4.12, 35.45], [3.53, 4.12, 34.1], [1.22, 4.12, 32.77], [3.54, 4.12, 31.36], [1.25, 4.1, 30.14]], "largest_force_eV_per_A": 0.027}, "notes_on_the_results": {"warnings": ["r²SCAN inverts InSb's bands, at least with spin–orbit coupling, so its shifts are those of its p and s levels at Γ, which were told apart once beforehand. Its edges are less sure for that.", "The Fermi level has reached r²SCAN's own conduction band, whose carriers hold it back, so the barriers are less sure. The edges are read just behind the relaxed atoms.", "A negative barrier's size isn't reliable, since the edges were corrected after the charge had settled, and the k-mesh misses the band's extremum. It means that there is little or no barrier, and that the other is about the gap."]}, "run_times": ["structure search with the learned potential PET-MAD and D3 (47 atoms): 121 s on 16 vCPUs (AMD EPYC).", "r²SCAN+rVV10 potentials and edges of a bulk crystal in our DFT code (2 atoms): 5 s on 16 vCPUs (AMD EPYC).", "HSE06 band edges of a bulk crystal in our DFT code (2 atoms): 6 s on 16 vCPUs (AMD EPYC).", "r²SCAN+rVV10 relaxation of a slab in our DFT code, 3 runs (20 to 47 atoms): 21 to 89 s each on 16 vCPUs (AMD EPYC).", "r²SCAN+rVV10 single point of a slab in our DFT code, 3 runs (20 to 47 atoms): 27 to 133 s each on 16 vCPUs (AMD EPYC)."]}